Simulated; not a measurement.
{"series": "Local modes of B_Al–Sc_Al in wurtzite AlN, by charge", "what_changes": "the charge", "about": "These values are gathered from the members' own records, and the series may have further members that aren't given here. A pair of members is compared in the methods that have both. The methods disagree on it if two put it in opposite orders, each by more than any stated margin, and it's otherwise too close to tell if one is within that margin. Signs are counted likewise. A percentage is null where the mean size is within the margin. Agreement between methods doesn't show that they're right.", "quantities": [{"quantity": "the harmonic wavenumber of the highest local vibrational mode of the defect's light atoms and their neighbours, in cm⁻¹", "methods_and_checks": ["Plane-wave PAW DFT in VASP, by finite displacements, in cells of 64 to 224 sites. Each method relaxes the defect itself, on one fixed lattice. A mode counts as local only outside the host's phonon bands, so a defect with none may still vibrate faster than one whose mode lies in a gap between them. Another method's value is for the mode that is highest in r²SCAN, though it may not be that method's own highest. It's r²SCAN's value times their ratio, which may be from a smaller cell or fewer k-points. A small v is a vacancy. For modes of heavier atoms, r²SCAN passed a check against 45 measured lines in semiconductors, with none in an oxide. It found no mode for one. Its harmonic values of the rest were 2.0% off on average and 9% at worst, and its changes between defects in one host were 8% off, with the right sign in 269 of the 270 that were over 3%. HSE06 was about 2% off, and PBEsol and RPBE 3 to 4% too low."], "members": [{"member": "0", "note": "In r²SCAN it lies in the gap between the host's phonon bands, from 577 to 623 cm⁻¹. The light atom with the largest share is B (18%), which is nearest to N at 1.62 Å and N at 1.66 Å.", "r²SCAN": 605.0, "HSE06": 623.0}, {"member": "+1", "note": "In r²SCAN it lies 16% above the host's phonon bands. The light atom with the largest share is B (62%), which is nearest to N at 1.48 Å and N at 1.53 Å.", "r²SCAN": 1038.0, "HSE06": 1065.0, "PBEsol": 1041.0, "RPBE": 1042.0}], "agreement": {"margin": 10.0, "all methods": {"on_each_member's_sign": {"agree": 2, "disagree": 0}, "on_each_pair's_order": {"agree": 1, "disagree": 0}}, "HSE06 against r²SCAN": {"on_each_member's_sign": {"agree": 2, "disagree": 0}, "on_each_pair's_order": {"agree": 1, "disagree": 0}, "mean_difference": 22.5, "mean_absolute_difference_as_percent_of_the_mean_size": 2.7, "mean_absolute_difference_in_changes_between_members_as_percent_of_their_mean_size": 2.1}}}]}